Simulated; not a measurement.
{"material": "Fm-3m Co₂FeAl(100) on P4/nmm BaHfN₂(001)", "family": "metals on semiconductors and insulators", "design": {"substrate": "BaHfN2", "film": "Co2FeAl", "fit": 1}, "method": "One abrupt interface between two stoichiometric slabs in vacuum, at 0 K, with the film strained to the substrate. Indices are on the axes of each space group's standard setting. Each crystal was relaxed beforehand in r²SCAN+rVV10 in VASP. The learned potential PET-MAD ranked its faces and endings, and with D3 chose the arrangement, and but for magnetic metals and some other magnets set the film's thinning and inner displacements and each slab's far face, which DFT holds as they are. r²SCAN+rVV10 in our DFT code (PAW, 480 eV, dipole correction) relaxed up to 6 Å on each side of the interface, and the same atoms of each slab alone, for up to three pairs of endings. The values are those of the pair with the highest work of separation less the cost of its two cuts, which is the potential's less what the bare slabs gain in DFT. Band edges are those of the unstrained bulk crystals in HSE06, plus any spin–orbit shift from r²SCAN in VASP, lined up by the atoms' potentials in each slab's middle, and followed to the interface along any field there.", "check_against_measurements": {"summary": "The barriers were compared with published measurements on 249 pairs, whatever face was measured and with a pair's two barriers related by its measured gap, and were 0.45 eV off for electrons and 0.53 for holes (root mean square), with the largest misses on wide gaps. Their differences between two substrates under one metal beat predicting none, though for electrons only narrowly without the gaps of over 5 eV, but those between two metals on one substrate didn't: they were 0.44 eV off against 0.38, though 70% of those measured at 0.2 eV or more had the right sign. The works were compared with those of 62 pairs, mostly from liquid drops on ceramics or glass and then raised by 28% (the median by which the solid metals' calculated surface energies exceed their liquids' measured surface tensions), and were 0.76 J/m² too high on average, most of all on nitrides, SiC and diamond, and their differences were worse than predicting none (1.04 against 0.54 J/m²). The dipole is unchecked. Where two metals' barriers were calculated to differ by 0.65 eV or more, the measured difference was typically a third of that, so a ranking of metals is the calculation's, and may not hold in real contacts. The 25 electron barriers that were calculated at 0.6 eV or less, with 1.5 eV or more for holes, were 0.5 eV too low on average. About a fifth of the library was added after this comparison: most of its magnets, ordered alloys and semimetals, every crystal of over 24 atoms, and those with Pr, Nd or a noble gas. Eleven electron barriers with those metals, seven of them Cr's, were then 0.77 eV off, or 0.43 without Cr on BN, which was 2.2 eV too low. Three more were stopped unfinished.", "properties": {"electron barrier": {"bar": "missed, with an error in a change of substrate of 0.63 eV, against a bar of 0.40 and 1.31 for predicting no change", "least_change_taken_as_resolved": "0.65 eV"}, "hole barrier": {"bar": "missed, with an error in a change of substrate of 0.80 eV, against a bar of 0.40 and 1.71 for predicting no change", "least_change_taken_as_resolved": "0.8 eV"}}, "failed": {"a barrier's change between two metals on one substrate": "an error of 0.44 eV, against a bar of 0.40 and 0.38 for predicting no change", "work of separation": "an error in a change of 1.04 J/m², against a bar of 0.45 and 0.54 for predicting no change"}}, "known_limit": "Against measurements of liquid metals on crystals with a gap, this method's works of separation did worse than predicting no change. They are those of ideal, clean faces, and can be many times the measured ones, above all on diamond, SiC and nitrides.", "warnings": ["Nothing tests how far the two crystals would react in time, or whether this interface could be grown. Other faces, endings or oxygen contents can give very different values."], "caution": "Some of these results are doubtful; see the notes after them.", "substrate": {"formula": "BaHfN2", "space_group": "P4/nmm", "lattice_lengths_A": [4.123, 4.123, 8.356], "face": "(001)", "cells_in_the_ending": 1, "outer_planes_before_relaxing": "BaN, Hf at 2.2 Å, N₂ at 2.9 Å", "on_the_relaxed_bare_face": "each element's outermost atom lies at a depth of 0.0 Å for Ba, 0.3 Å for N and 2.2 Å for Hf", "hse06_gap_eV": 2.14, "r2scan_rvv10_gap_without_spin_orbit_coupling_eV": 1.6, "spin_orbit_coupling_included": true, "bare_ionisation_energy_eV": 2.51, "bare_electron_affinity_eV": 0.37}, "film": {"formula": "Co2FeAl", "space_group": "Fm-3m", "lattice_lengths_A": [5.644, 5.644, 5.644], "face": "(100)", "cells_in_the_ending": 1, "outer_planes_before_relaxing": "Co₂, FeAl at 1.4 Å, Co₂ at 2.8 Å", "on_the_relaxed_bare_face": "each element's outermost atom lies at a depth of 0.0 Å for Co, 1.4 Å for Fe and 1.4 Å for Al", "note": "The lattice lengths are the unstrained crystal's, and the bare levels the strained film's.", "bare_work_function_eV": 4.19}, "fit": "1 cell of Co₂FeAl(100) on 1 of BaHfN₂(001), with [01-1] along [100], in 17.0 Å² and 44 atoms; the film is strained by +3.3% and +3.3% in the plane and −3.6% along its normal", "values": {"electron_barrier_eV": 0.34, "hole_barrier_eV": 1.8, "work_of_separation_J_per_m2": 1.62, "shortest_distance_across_A": 1.99, "interface_dipole_eV": 3.48}, "standard_errors": {"electron_barrier_eV": 0.06, "hole_barrier_eV": 0.06, "interface_dipole_eV": 0.06}, "definitions": {"electron_barrier_eV": "The substrate's conduction edge less the Fermi level.", "hole_barrier_eV": "The Fermi level less the substrate's valence edge.", "work_of_separation_J_per_m2": "The energy to part the interface into two relaxed slabs, with the film still strained.", "shortest_distance_across_A": "The shortest distance between an atom of the substrate and one of the film.", "interface_dipole_eV": "How far joining raises the film's levels against the substrate's, from where a common vacuum level puts them.", "standard_errors": "Rough allowances for tied endings, a field in a slab, charge in r²SCAN's bands or a semimetal's gap on the k-mesh. They aren't statistical, and leave out the method's own error."}, "search": ["the learned potential PET-MAD, with D3's dispersion, relaxed 32 placings of 2 pairs of endings, and has a work of separation of 1.02 J/m² for this one", "BaHfN₂ ends, before relaxing and in one cell of its face, in BaN, Hf at 2.2 Å, N₂ at 2.9 Å", "Co₂FeAl ends, before relaxing and in one cell of its face, in Co₂, FeAl at 1.4 Å, Co₂ at 2.8 Å", "the potential has no spin, and was given Ni in place of Co and Cr in place of Fe", "in the search, ferromagnetic Co₂FeAl kept its bulk's structure throughout"], "other_endings": ["in the same DFT with Co₂FeAl ending in FeAl, Co₂ at 1.4 Å, FeAl at 2.8 Å, which ranks 1.13 J/m² behind: electron barrier 1.79 eV, hole barrier 0.35 eV, dipole +1.72 eV and work of separation 0.51 J/m², with a bare work function of 3.89 eV for Co₂FeAl and Al–Ba nearest across (its joined cell's furthest atom, of Ba, moved 0.24 Å; less sure, for charge in r²SCAN's own bands)"], "bonding": "shortest distance across 1.99 Å (Co–N, the film's atom first); contacts within 1.17 times their covalent radii and 0.7 Å of both atoms' shortest: Co–N 5.9 per nm² at 1.99 Å, Co–Ba 5.9 per nm² at 2.55 Å", "structure": {"cell_A": [[4.123, 0.0, 0.0], [0.0, 4.123, 0.0], [0.0, 0.0, 51.2]], "symbols": "Ba N Hf N N Hf N Ba Ba N Hf N N Hf N Ba Ba N Hf N N Hf N Ba Fe Al Co Co Fe Al Co Co Fe Al Co Co Fe Al Co Co Fe Al Co Co", "substrate_atoms": 24, "positions_from_the_learned_potential_A": [[0.0, 2.06, 6.54], [2.05, 4.12, 6.89], [2.06, 4.12, 8.85], [0.0, 4.12, 9.57], [2.06, 2.06, 9.58], [0.0, 2.06, 10.29], [0.0, 2.06, 12.26], [2.06, 0.0, 12.48], [0.0, 2.06, 15.01], [2.06, 0.0, 15.23], [2.06, 0.0, 17.21], [0.0, 0.0, 17.93], [2.06, 2.06, 17.93], [0.0, 2.06, 18.64], [0.0, 2.06, 20.62], [2.06, 0.0, 20.84], [0.0, 2.06, 23.37], [2.06, 0.0, 23.59], [2.06, 0.0, 25.57], [0.0, 0.01, 26.25], [2.06, 2.07, 26.25], [0.0, 2.07, 27.0], [0.01, 2.11, 28.94], [2.05, 4.05, 29.49], [0.01, 1.99, 44.66], [2.08, 4.05, 44.66], [0.01, 4.05, 43.3], [2.08, 1.99, 43.3], [2.08, 4.05, 41.94], [0.01, 1.99, 41.94], [2.08, 1.99, 40.58], [0.01, 4.05, 40.58], [0.01, 1.99, 39.22], [2.08, 4.05, 39.22], [0.01, 4.05, 37.86], [2.08, 1.99, 37.86], [2.08, 4.05, 36.5], [0.01, 1.99, 36.5], [2.08, 1.99, 35.14], [0.01, 4.05, 35.14], [0.01, 1.99, 33.78], [2.08, 4.05, 33.78], [0.01, 4.05, 32.42], [2.08, 1.99, 32.42]], "relaxed_positions_A": [[0.0, 2.06, 6.54], [2.05, 4.12, 6.89], [2.06, 4.12, 8.85], [0.0, 4.12, 9.57], [2.06, 2.06, 9.58], [0.0, 2.06, 10.29], [0.0, 2.06, 12.26], [2.06, 0.0, 12.48], [0.0, 2.06, 15.01], [2.06, 0.0, 15.23], [2.06, 0.0, 17.21], [0.0, 0.0, 17.93], [2.06, 2.06, 17.93], [0.0, 2.06, 18.64], [0.0, 2.06, 20.62], [2.06, 0.0, 20.84], [0.0, 2.06, 23.37], [2.06, 0.0, 23.59], [2.06, -0.02, 25.56], [0.0, -0.03, 26.28], [2.06, 2.03, 26.28], [0.0, 2.02, 27.01], [0.01, 2.03, 29.0], [2.07, 3.99, 29.05], [0.04, 0.36, 43.6], [2.1, 2.42, 43.6], [0.04, 2.42, 42.24], [2.1, 0.36, 42.24], [2.1, 2.42, 40.88], [0.04, 0.36, 40.88], [2.1, 0.36, 39.52], [0.04, 2.42, 39.52], [0.04, 0.36, 38.16], [2.1, 2.42, 38.16], [0.04, 2.42, 36.8], [2.1, 0.36, 36.8], [2.1, 2.43, 35.42], [0.04, 0.35, 35.43], [2.11, 0.39, 34.06], [0.03, 2.4, 34.01], [0.04, 0.32, 32.69], [2.08, 2.56, 32.64], [0.04, 2.03, 30.99], [2.12, 0.59, 31.49]], "largest_force_eV_per_A": 0.253}, "notes_on_the_results": {"warnings": ["The slab of BaHfN₂ carries a field, by which its levels are put 0.38 eV lower at the interface than in its middle. The values are less sure for that.", "Relaxation hadn't settled in the joined cell (0.25 eV/Å)."]}, "run_times": ["structure search with the learned potential PET-MAD and D3 (44 atoms): 110 s on 16 vCPUs (AMD EPYC).", "r²SCAN+rVV10 potentials and edges of a bulk crystal in our DFT code (8 atoms): 6 s on 16 vCPUs (AMD EPYC).", "HSE06 band edges of a bulk crystal in our DFT code (8 atoms): 8 s on 16 vCPUs (Intel Xeon).", "r²SCAN+rVV10 relaxation of a slab in our DFT code, 3 runs (24 to 44 atoms): 43 to 1,259 s each on 16 vCPUs (Intel Xeon).", "r²SCAN+rVV10 relaxation of a slab in our DFT code, 3 runs (20 to 44 atoms): 288 to 1,788 s each on 16 vCPUs (Intel Xeon).", "r²SCAN+rVV10 relaxation of a slab in our DFT code (44 atoms): 4,229 s on 16 vCPUs (Intel Xeon).", "r²SCAN+rVV10 single point of a slab in our DFT code (44 atoms): 2,463 s on 16 vCPUs (Intel Xeon).", "r²SCAN+rVV10 single point of a slab in our DFT code, 4 runs (20 to 44 atoms): 49 to 565 s each on 16 vCPUs (Intel Xeon)."]}